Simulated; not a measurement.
{"formula": "Pb2CmSbO6", "space_group": "C2/c", "property": "magnetic ground state among collinear orders", "method": {"name": "r²SCAN", "program": "dft", "known_error": "On compounds of Ce, Yb and the actinides in our tests, it told rightly whether a magnet has a net moment or is an antiferromagnet in 29 of 41, and gave moments to 30 of 43 that have no magnetic order."}, "notes": ["The moments are spins alone, and a site's is that within a sphere whose radius is about 0.4 of its atom's shortest bond.", "The values with spin–orbit coupling rest on a further run, with no atom moved and the spins started along c. All the others leave it out.", "Nearly all the compounds of Cm from which the hull is built are copies of like elements' compounds, so a missing competing phase is likelier than usual.", "The gap in r²SCAN is typically 20 to 30% too narrow, by our tests.", "With spin–orbit coupling a gap in r²SCAN is usually too narrow, so it needn't be nearer the real one than the gap without."], "caution": "Some of these results are doubtful; see the notes after them.", "structure": {"cell": {"a": 10.393, "b": 5.872, "c": 10.356, "beta": 107.94}, "sites": [["Pb", "8f", 0.1333, 0.2157, 0.6242], ["Cm", "4e", 0, 0.2537, 0.25], ["Sb", "4c", 0.25, 0.25, 0], ["O", "8f", 0.0988, 0.1933, 0.0784], ["O", "8f", 0.1543, 0.0478, 0.8448], ["O", "8f", 0.1643, 0.4751, 0.3945]], "relaxed_in": "r²SCAN", "starting_structure": "a guess, made by putting other elements into another crystal's structure, with its cell estimated from like compounds, by learned potentials and a fit to DFT's volumes"}, "values": {"magnetic_order": "antiferromagnetic", "kind_of_order_is_decided_in_this_method": true, "net_moment_μB_per_formula_unit": 0.0, "site_moments_μB": {"Cm": [6.33, -6.33]}, "with_spin_orbit": {"sizes_of_spin_moments_μB": {"Cm": 6.15}}, "without_it_on_the_same_k_points": {"sizes_of_spin_moments_μB": {"Cm": 6.33}}, "list_of_orders": [{"order": "the ground state's order (spins opposed in none of the Cm–Cm pairs at 5.87 Å, all at 5.93 Å, 1/3 at 5.97 Å and all at 6.10 Å)", "energy_meV_per_magnetic_atom": -0.6}, {"order": "spins opposed in all of the Cm–Cm pairs at 5.87 Å, half at 5.93 Å, half at 5.97 Å and all at 6.10 Å", "energy_meV_per_magnetic_atom": -0.5}, {"order": "spins opposed in all of the Cm–Cm pairs at 5.87 Å, none at 5.93 Å, 2/3 at 5.97 Å and half at 6.10 Å", "energy_meV_per_magnetic_atom": -0.5}, {"order": "spins opposed in all of the Cm–Cm pairs at 5.87 Å, all at 5.93 Å, 1/3 at 5.97 Å and half at 6.10 Å", "energy_meV_per_magnetic_atom": -0.3}, {"order": "parallel spins", "energy_meV_per_magnetic_atom": 0}]}, "ground_state": {"method": "r²SCAN", "program": "dft", "energy_above_hull_meV_per_atom": 26}, "notes_on_the_results": {"notes": ["By their coarse meshes of k-points, the list's energies can be several meV off.", "The lowest orders that were compared lie within 1 meV per magnetic atom of each other, so in this method the crystal would order only below about 10 K, if at all, unless other pairs of spins couple more strongly.", "Spins are parallel out to 5.87 Å, and opposed in all of the Cm–Cm pairs at 5.93 Å and in 1/3 at 5.97 Å. The spins form alternating (001) layers, 4.9 Å apart.", "This is the lowest state found from ten collinear starts. The list's distances and energies, per Cm, are from rougher runs with fewer k-points, on the structure relaxed from parallel spins. With the full k-points, and relaxed only where that promised a gain, this state lies 0.6 meV per Cm below parallel spins. Relaxing this order promised next to no gain, so its structure is the one to which the parallel start relaxed. The list leaves out further states, from −0.3 up."]}}